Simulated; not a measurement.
{"material": "Pm-3m HoMg(110) on P-3m1 Ge₂Sb₂Te₅(0001)", "family": "metals on semiconductors and insulators", "design": {"substrate": "Ge2Sb2Te5", "film": "HoMg", "fit": 1}, "method": "One abrupt interface between two stoichiometric slabs in vacuum, at 0 K, with the film strained to the substrate. Indices are on the axes of each space group's standard setting. Each crystal was relaxed beforehand in r²SCAN+rVV10 in VASP. The learned potential PET-MAD ranked its faces and endings, and with D3 chose the arrangement, and but for magnetic metals and some other magnets set the film's thinning and inner displacements and each slab's far face, which DFT holds as they are. r²SCAN+rVV10 in our DFT code (PAW, 480 eV, dipole correction) relaxed up to 6 Å on each side of the interface, and the same atoms of each slab alone, for up to three pairs of endings. The values are those of the pair with the highest work of separation less the cost of its two cuts, which is the potential's less what the bare slabs gain in DFT. Band edges are those of the unstrained bulk crystals in HSE06, plus any spin–orbit shift from r²SCAN in VASP, lined up by the atoms' potentials in each slab's middle, and followed to the interface along any field there.", "check_against_measurements": {"summary": "The barriers were compared with published measurements on 249 pairs, whatever face was measured and with a pair's two barriers related by its measured gap, and were 0.45 eV off for electrons and 0.53 for holes (root mean square), with the largest misses on wide gaps. Their differences between two substrates under one metal beat predicting none, though for electrons only narrowly without the gaps of over 5 eV, but those between two metals on one substrate didn't: they were 0.44 eV off against 0.38, though 70% of those measured at 0.2 eV or more had the right sign. The works were compared with those of 62 pairs, mostly from liquid drops on ceramics or glass and then raised by 28% (the median by which the solid metals' calculated surface energies exceed their liquids' measured surface tensions), and were 0.76 J/m² too high on average, most of all on nitrides, SiC and diamond, and their differences were worse than predicting none (1.04 against 0.54 J/m²). The dipole is unchecked. Where two metals' barriers were calculated to differ by 0.65 eV or more, the measured difference was typically a third of that, so a ranking of metals is the calculation's, and may not hold in real contacts. The 25 electron barriers that were calculated at 0.6 eV or less, with 1.5 eV or more for holes, were 0.5 eV too low on average. About a fifth of the library was added after this comparison: most of its magnets, ordered alloys and semimetals, every crystal of over 24 atoms, and those with Pr, Nd or a noble gas. Eleven electron barriers with those metals, seven of them Cr's, were then 0.77 eV off, or 0.43 without Cr on BN, which was 2.2 eV too low. Three more were stopped unfinished.", "properties": {"electron barrier": {"bar": "missed, with an error in a change of substrate of 0.63 eV, against a bar of 0.40 and 1.31 for predicting no change", "least_change_taken_as_resolved": "0.65 eV"}, "hole barrier": {"bar": "missed, with an error in a change of substrate of 0.80 eV, against a bar of 0.40 and 1.71 for predicting no change", "least_change_taken_as_resolved": "0.8 eV"}}, "failed": {"a barrier's change between two metals on one substrate": "an error of 0.44 eV, against a bar of 0.40 and 0.38 for predicting no change", "work of separation": "an error in a change of 1.04 J/m², against a bar of 0.45 and 0.54 for predicting no change"}}, "known_limit": "Against measurements of liquid metals on crystals with a gap, this method's works of separation did worse than predicting no change. They are those of ideal, clean faces, and can be many times the measured ones, above all on diamond, SiC and nitrides. Where our DFT code holds a lanthanide's 4f shell in the core, it uses pslibrary's PAW files with an added f projector. That projector was set by agreement with VASP, so a repeat in VASP isn't wholly independent.", "warnings": ["Spin–orbit coupling may close or invert Ge₂Sb₂Te₅'s gap, which these edges don't allow for, so they may be out by a few tenths of an eV.", "The 4f electrons of Ho are held in the core, as for a trivalent atom, by pslibrary's PAW files with an added f projector that was set by agreement with VASP.", "Ge₂Sb₂Te₅ is a small ordered cell, which stands for a crystal whose mixed atoms are usually disordered. Its gap and band edges may differ from a random one's by a few tenths of an eV.", "Nothing tests how far the two crystals would react in time, or whether this interface could be grown. Other faces, endings or oxygen contents can give very different values."], "caution": "Some of these results are doubtful; see the notes after them.", "substrate": {"formula": "Ge2Sb2Te5", "space_group": "P-3m1", "lattice_lengths_A": [4.243, 4.243, 17.33], "face": "(0001)", "cells_in_the_ending": 1, "outer_planes_before_relaxing": "Te, Sb at 1.7 Å", "on_the_relaxed_bare_face": "each element's outermost atom lies at a depth of 0.0 Å for Te, 1.7 Å for Sb and 5.4 Å for Ge", "hse06_gap_eV": 0.33, "r2scan_rvv10_gap_without_spin_orbit_coupling_eV": 0.37, "spin_orbit_coupling_included": true, "bare_ionisation_energy_eV": 4.66, "bare_electron_affinity_eV": 4.33}, "film": {"formula": "HoMg", "space_group": "Pm-3m", "lattice_lengths_A": [3.764, 3.764, 3.764], "face": "(110)", "cells_in_the_ending": 1, "outer_planes_before_relaxing": "HoMg, HoMg at 2.7 Å", "on_the_relaxed_bare_face": "each element's outermost atom lies at a depth of 0.0 Å for Mg and 0.4 Å for Ho", "note": "The lattice lengths are the unstrained crystal's, and the bare levels the strained film's.", "bare_work_function_eV": 3.82}, "fit": "4 cells of HoMg(110) on 5 of Ge₂Sb₂Te₅(0001), with [001] along [1-100], in 78.0 Å² and 130 atoms; the film is strained by −0.4% and −2.4% in the plane and +1.1% along its normal", "values": {"electron_barrier_eV": -0.01, "hole_barrier_eV": 0.34, "work_of_separation_J_per_m2": 1.69, "shortest_distance_across_A": 2.67, "interface_dipole_eV": -0.49}, "standard_errors": {}, "definitions": {"electron_barrier_eV": "The substrate's conduction edge less the Fermi level.", "hole_barrier_eV": "The Fermi level less the substrate's valence edge.", "work_of_separation_J_per_m2": "The energy to part the interface into two relaxed slabs, with the film still strained.", "shortest_distance_across_A": "The shortest distance between an atom of the substrate and one of the film.", "interface_dipole_eV": "How far joining raises the film's levels against the substrate's, from where a common vacuum level puts them."}, "search": ["the learned potential PET-MAD, with D3's dispersion, relaxed 32 placings, and has a work of separation of 1.74 J/m² for this one", "Ge₂Sb₂Te₅ ends, before relaxing and in one cell of its face, in Te, Sb at 1.7 Å", "HoMg ends, before relaxing and in one cell of its face, in HoMg, HoMg at 2.7 Å", "the potential has no spin, and was given Y in place of Ho"], "other_endings": [], "bonding": "shortest distance across 2.67 Å (Mg–Te, the film's atom first); contacts within 1.17 times their covalent radii and 0.7 Å of both atoms' shortest: Mg–Te 6.4 per nm² at 2.67–3.22 Å, Ho–Te 12.8 per nm² at 2.92–3.19 Å", "structure": {"cell_A": [[0.0, 7.35, 0.0], [-10.608, -3.675, 0.0], [0.0, 0.0, 60.48]], "symbols": "Te Sb Te Ge Te Ge Te Sb Te Te Sb Te Ge Te Ge Te Sb Te Te Sb Te Ge Te Ge Te Sb Te Te Sb Te Ge Te Ge Te Sb Te Te Sb Te Ge Te Ge Te Sb Te Te Sb Te Ge Te Ge Te Sb Te Te Sb Te Ge Te Ge Te Sb Te Te Sb Te Ge Te Ge Te Sb Te Te Sb Te Ge Te Ge Te Sb Te Te Sb Te Ge Te Ge Te Sb Te Ho Mg Ho Mg Ho Mg Ho Mg Ho Mg Ho Mg Ho Mg Ho Mg Ho Mg Ho Mg Ho Mg Ho Mg Ho Mg Ho Mg Ho Mg Ho Mg Ho Mg Ho Mg Ho Mg Ho Mg", "substrate_atoms": 90, "positions_from_the_learned_potential_A": [[-6.36, 1.23, 7.71], [-8.48, 0.0, 9.41], [-8.48, 2.45, 11.43], [-6.36, 1.22, 13.09], [-8.49, -0.0, 14.81], [-8.49, 2.45, 16.52], [-6.36, 1.22, 18.18], [-8.49, -0.0, 20.21], [-8.49, 2.45, 21.92], [-6.36, 1.22, 25.03], [-8.49, -0.0, 26.73], [-8.49, 2.45, 28.76], [-6.36, 1.22, 30.42], [-8.49, -0.0, 32.14], [-8.49, 2.45, 33.86], [-6.42, 1.22, 35.57], [-8.44, -0.05, 37.37], [-8.4, 2.64, 39.56], [-2.12, 1.23, 7.71], [-4.24, 0.0, 9.41], [-4.24, 2.45, 11.43], [-2.12, 1.22, 13.09], [-4.24, -0.0, 14.81], [-4.24, 2.45, 16.52], [-2.12, 1.22, 18.18], [-4.24, -0.0, 20.21], [-4.24, 2.45, 21.92], [-2.12, 1.22, 25.03], [-4.24, -0.0, 26.73], [-4.24, 2.45, 28.76], [-2.12, 1.22, 30.42], [-4.24, -0.0, 32.14], [-4.24, 2.45, 33.86], [-2.07, 1.22, 35.6], [-4.22, 1.54, 38.94], [-4.24, 4.23, 40.72], [-4.24, 4.9, 7.71], [-6.36, 3.68, 9.41], [-6.36, -1.22, 11.43], [-4.24, 4.9, 13.09], [-6.36, 3.67, 14.81], [-6.36, -1.22, 16.52], [-4.24, 4.9, 18.18], [-6.36, 3.67, 20.21], [-6.36, -1.22, 21.92], [-4.24, 4.9, 25.03], [-6.36, 3.67, 26.73], [-6.36, -1.22, 28.76], [-4.24, 4.9, 30.42], [-6.36, 3.67, 32.14], [-6.36, -1.22, 33.86], [-4.25, 4.82, 35.6], [-6.12, 3.36, 37.52], [-6.4, -1.07, 39.09], [-8.48, -2.45, 7.71], [-10.6, -3.67, 9.41], [-10.61, -1.22, 11.43], [-8.49, -2.45, 13.09], [0.0, 0.0, 14.81], [0.0, 2.45, 16.52], [-8.49, -2.45, 18.18], [0.0, 0.0, 20.21], [0.0, 2.45, 21.92], [-8.49, -2.45, 25.03], [0.0, 0.0, 26.73], [0.0, 2.45, 28.76], [-8.49, -2.45, 30.42], [0.0, 0.0, 32.14], [0.0, 2.45, 33.86], [-8.46, -2.33, 35.54], [-0.05, 7.28, 37.36], [-0.04, 2.64, 39.52], [-10.6, 1.23, 7.71], [-2.12, 3.68, 9.41], [-2.12, 6.13, 11.43], [0.0, 4.9, 13.09], [-2.12, 3.67, 14.81], [-2.12, 6.12, 16.52], [0.0, 4.9, 18.18], [-2.12, 3.67, 20.21], [-2.12, 6.12, 21.92], [0.0, 4.9, 25.03], [-2.12, 3.67, 26.73], [-2.12, 6.12, 28.76], [0.0, 4.9, 30.42], [-2.12, 3.67, 32.14], [-2.12, 6.12, 33.86], [-0.05, 5.0, 35.54], [-2.33, 3.39, 37.53], [-2.06, 6.32, 39.16], [-1.52, 4.36, 52.6], [-9.48, -1.15, 52.77], [-9.48, 0.68, 50.05], [-1.52, 2.52, 49.95], [-1.52, 4.36, 47.29], [-9.48, -1.15, 47.29], [-9.52, 0.69, 44.72], [-1.52, 2.47, 44.35], [-1.46, 4.41, 41.63], [-9.46, -1.0, 42.19], [-6.82, 0.69, 52.6], [-4.17, -1.15, 52.77], [-4.17, 0.68, 50.05], [-6.82, -1.15, 49.95], [-6.83, 0.68, 47.29], [-4.17, -1.15, 47.29], [-4.16, 0.67, 44.82], [-6.79, -1.05, 44.36], [-6.88, 0.76, 41.44], [-4.11, -0.81, 42.2], [-1.52, 0.69, 52.6], [-9.48, 2.52, 52.77], [-9.48, -2.99, 50.05], [-1.52, 6.2, 49.95], [-1.52, 0.68, 47.29], [-9.48, 2.52, 47.29], [-9.43, -2.98, 44.67], [-1.54, 6.25, 44.38], [-1.25, 0.68, 41.51], [-9.43, 2.44, 42.23], [-6.82, 4.36, 52.6], [-4.17, 2.52, 52.77], [-4.17, 4.36, 50.05], [-6.82, 2.52, 49.95], [-6.83, 4.36, 47.29], [-4.17, 2.52, 47.29], [-4.19, 4.34, 44.54], [-6.82, 2.44, 44.34], [-6.99, 4.45, 41.65], [-4.06, 2.04, 42.18]], "relaxed_positions_A": [[-6.36, 1.23, 7.71], [-8.48, 0.0, 9.41], [-8.48, 2.45, 11.43], [-6.36, 1.22, 13.09], [-8.49, 0.0, 14.81], [-8.49, 2.45, 16.52], [-6.36, 1.22, 18.18], [-8.49, 0.0, 20.21], [-8.49, 2.45, 21.92], [-6.36, 1.22, 25.03], [-8.49, 0.0, 26.73], [-8.49, 2.45, 28.76], [-6.36, 1.22, 30.42], [-8.49, 0.0, 32.14], [-8.49, 2.45, 33.86], [-6.42, 1.21, 35.52], [-8.59, 0.01, 37.38], [-8.16, 2.53, 39.42], [-2.12, 1.23, 7.71], [-4.24, 0.0, 9.41], [-4.24, 2.45, 11.43], [-2.12, 1.22, 13.09], [-4.24, 0.0, 14.81], [-4.24, 2.45, 16.52], [-2.12, 1.22, 18.18], [-4.24, 0.0, 20.21], [-4.24, 2.45, 21.92], [-2.12, 1.22, 25.03], [-4.24, 0.0, 26.73], [-4.24, 2.45, 28.76], [-2.12, 1.22, 30.42], [-4.24, 0.0, 32.14], [-4.24, 2.45, 33.86], [-2.07, 1.21, 35.53], [-4.28, 0.81, 38.89], [-4.21, 4.26, 40.28], [-4.24, 4.9, 7.71], [-6.36, 3.68, 9.41], [-6.36, -1.22, 11.43], [-4.24, 4.9, 13.09], [-6.36, 3.67, 14.81], [-6.36, -1.22, 16.52], [-4.24, 4.9, 18.18], [-6.36, 3.67, 20.21], [-6.36, -1.22, 21.92], [-4.24, 4.9, 25.03], [-6.36, 3.67, 26.73], [-6.36, -1.22, 28.76], [-4.24, 4.9, 30.42], [-6.36, 3.67, 32.14], [-6.36, -1.22, 33.86], [-4.25, 4.9, 35.4], [-5.86, 3.05, 37.66], [-7.07, -1.14, 39.55], [-8.48, -2.45, 7.71], [-10.6, -3.67, 9.41], [-10.61, -1.22, 11.43], [-8.49, -2.45, 13.09], [0.0, 0.0, 14.81], [0.0, 2.45, 16.52], [-8.49, -2.45, 18.18], [0.0, 0.0, 20.21], [0.0, 2.45, 21.92], [-8.49, -2.45, 25.03], [0.0, 0.0, 26.73], [0.0, 2.45, 28.76], [-8.49, -2.45, 30.42], [0.0, 0.0, 32.14], [0.0, 2.45, 33.86], [-8.43, -2.32, 35.56], [0.09, 7.34, 37.36], [-0.29, 2.56, 39.45], [-10.6, 1.23, 7.71], [-2.12, 3.68, 9.41], [-2.12, 6.13, 11.43], [0.0, 4.9, 13.09], [-2.12, 3.67, 14.81], [-2.12, 6.12, 16.52], [0.0, 4.9, 18.18], [-2.12, 3.67, 20.21], [-2.12, 6.12, 21.92], [0.0, 4.9, 25.03], [-2.12, 3.67, 26.73], [-2.12, 6.12, 28.76], [0.0, 4.9, 30.42], [-2.12, 3.67, 32.14], [-2.12, 6.12, 33.86], [-0.07, 5.02, 35.57], [-2.66, 2.96, 37.78], [-1.49, 6.3, 39.55], [-1.5, 4.33, 52.44], [-9.46, -1.18, 52.61], [-9.46, 0.66, 49.89], [-1.5, 2.49, 49.79], [-1.5, 4.33, 47.13], [-9.46, -1.18, 47.13], [-9.48, 0.64, 44.44], [-1.52, 2.51, 44.47], [-1.49, 4.28, 41.74], [-9.33, -1.12, 41.84], [-6.8, 0.66, 52.44], [-4.15, -1.18, 52.61], [-4.15, 0.66, 49.89], [-6.8, -1.18, 49.79], [-6.81, 0.66, 47.13], [-4.15, -1.18, 47.13], [-4.15, 0.65, 44.57], [-6.8, -1.16, 44.39], [-6.92, 0.76, 41.77], [-4.11, -0.85, 41.85], [-1.5, 0.66, 52.44], [-9.46, 2.5, 52.61], [-9.46, -3.02, 49.89], [-1.5, 6.17, 49.79], [-1.5, 0.66, 47.13], [-9.46, 2.49, 47.13], [-9.44, -3.01, 44.44], [-1.51, 6.16, 44.41], [-1.29, 0.74, 41.84], [-9.55, 2.46, 41.89], [-6.8, 4.33, 52.44], [-4.15, 2.5, 52.61], [-4.15, 4.33, 49.89], [-6.8, 2.49, 49.79], [-6.81, 4.33, 47.13], [-4.15, 2.49, 47.13], [-4.17, 4.33, 44.41], [-6.81, 2.48, 44.45], [-6.87, 4.26, 41.76], [-4.12, 2.13, 41.89]], "largest_force_eV_per_A": 0.03}, "notes_on_the_results": {"warnings": ["A negative barrier's size isn't reliable, since the edges were corrected after the charge had settled, and the k-mesh misses the band's extremum. It means that there is little or no barrier, and that the other is about the gap.", "The joined cell has rearranged, moving an atom of Te in Ge₂Sb₂Te₅ by 2.1 Å, and another search could end elsewhere."]}, "run_times": ["structure search with the learned potential PET-MAD and D3 (130 atoms): 292 s on 16 vCPUs (AMD EPYC).", "r²SCAN+rVV10 potentials and edges of a bulk crystal in our DFT code (9 atoms): 9 s on 16 vCPUs (AMD EPYC).", "HSE06 band edges of a bulk crystal in our DFT code (9 atoms): 17 s on 16 vCPUs (AMD EPYC).", "r²SCAN+rVV10 relaxation of a slab in our DFT code, 3 runs (40 to 130 atoms): 55 to 866 s each on 16 vCPUs (Intel Xeon).", "r²SCAN+rVV10 single point of a slab in our DFT code (130 atoms): 787 s on 60 vCPUs (Intel Xeon).", "r²SCAN+rVV10 single point of a slab in our DFT code, 2 runs (40 to 90 atoms): 43 to 289 s each on 16 vCPUs (AMD EPYC, Intel Xeon)."]}